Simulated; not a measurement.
{"film": "amorphous In–Ga–Zn oxide (In:Ga:Zn = 3:2:1)", "defect": "one H in an oxygen vacancy", "series": "Single H atoms in oxygen vacancies in amorphous In–Ga–Zn oxide (In:Ga:Zn = 3:2:1), from site to site", "method": "Plane-wave PAW DFT in our DFT code, at the one k-point (¼, ¼, ¼) and at the film's own fixed lattice. r²SCAN found the structures, with the middle of a smooth cutoff at 330 eV in the searches and then at 540 eV. HSE06, DD-PBE0 and HISS are single points at those structures, at 510 eV. DD-PBE0 has 1/ε∞ = 0.267 of exact exchange, by the film's calculated ε∞, and HISS is a double range-separated hybrid. An even number of electrons was relaxed without spin, and then tested for a lower magnetic state in r²SCAN, but in the hybrids only at saddles with a narrow gap. \"HSE06, relaxed\" is no single point, but has each structure converged again in HSE06. At each charge DFT relaxed starting structures about the site, and for a full shell that stayed there a learned potential proposed more. The lowest form at the site was taken, which needn't be the lowest in the cell. Where hops were searched, it then settled, step by step, into any lower minimum that it reaches with its electrons kept, either over less than 0.2 eV or, if that minimum is no hop away, by a way no higher than its lowest hop. Values are for the settled form unless they say otherwise. Only forms with the H on metal were searched, and a hydroxyl beside trapped electrons may lie lower. Further electrons count as the defect's if a metal within 4.2 Å of the H has a good share of them, so their trap may be a new bond beside it. Some starts at −1 moved metals or an O by 1 to 3 Å to make room for one, and how fast such a form arises is unknown. The learned potential followed up only the first round of those starts, and only where that gave a new or lower form. A hop moves an O or H by over 1.5 Å to another site, or changes what an H is bonded to. It keeps any trapped electrons at every minimum and saddle on its way, and in r²SCAN has a barrier back of at least 0.15 eV. Its barrier is r²SCAN's highest saddle over the start, with no zero-point energy or correction for images. Where it has several, those within 0.1 eV of that one were tested too, and some lower ones, as where its prefactor is large. Its rate adds the waiting time over any of them that lengthens the wait by a quarter or more in some method. An untested one may still be the slowest. A rate is along that one way, and counts no time in any minimum but the start. A hop's end may fall further. A single hop may be undone, so these aren't the activation energies of diffusion. Climbing-image nudged elastic bands (NEBs) ran towards the likeliest neighbouring minima. A saddle was sought at each hump, and any that converged was relaxed down both sides, until saddles, or NEBs with no hump, joined the two ends, or a few rounds had run. The lowest hops found are given, with each sort of end in turn. Rates are from harmonic transition-state theory with quantum modes and no thermal expansion, times Skodje and Truhlar's tunnelling factor for a parabolic barrier. A prefactor is one saddle's rate divided by exp(−barrier/kT), so it includes the zero-point energy, which the barrier leaves out. Every method's rate has r²SCAN's prefactor, in which any other mode within 15 cm⁻¹ of zero counts as 15. The modes are the whole cell's, at the lower cutoff. Structures and charges are r²SCAN's. In, Ga and Zn count as bonded to O within 2.65, 2.35 and 2.5 Å, and to H within 2.45, 2.2 and 2.25. A bond to O is broken or made if it passes that by 0.15 Å on both sides. Coordinates are in Å from the O, the vacant site, the H or the middle of two H.", "film's_making": "The film is modelled by 8 cubic, periodic and stoichiometric cells of 174 atoms, with no surface and no hydrogen of their own. A learned potential cooled each from a melt, at 10 K/ps from 1,900 to 700 K, at no pressure. r²SCAN relaxed the cells to zero pressure, though a cube keeps a shear stress of about 1 GPa, and aged them: it put a vacancy (neutral, and +2) or a proton at each O, or a hydride beside each metal atom, relaxed, undid that and relaxed again, and kept any form that was over 0.04 eV lower with no O–O or metal–metal bond. A wider search can still find lower ones. A sputtered or ALD film isn't made so, and its structure may differ.", "known_errors": "At 34 sites r²SCAN's search was repeated with twice the effort and another seed. Of their 50 lowest barriers, 37 stayed within 0.05 eV. The rest moved by a median of 24%, and three several-fold, mostly as the defect began in another form. At the full cutoff and with opposite finite differences, 12 hops' r²SCAN prefactors moved by 0.08 of a decade (root mean square; 20%), but the harmonic approximation itself wasn't tested. Converged again in cells eight times as large, in r²SCAN at the lower cutoff, 61 barriers moved by 0.10 eV (root mean square; 12% of their mean), and most where the defect rearranges the film widely. Nine more had saddles whose filled level lay over r²SCAN's conduction edge or within 0.3 eV of it, and at least four of those ionised. Even with their electrons kept at the defect, the nine fell by 25% on average (17% in HSE06 at those structures), and two by over 75%. At the same structures, 31 r²SCAN barriers differed in VASP by 0.05 eV (root mean square; 6%). Against the RPA at the same structures, 36 barriers of defects with H were on average 12% lower in r²SCAN, and 7 to 8% in HSE06 and DD-PBE0, while HISS's scattered by 12%. For 24 of bare vacancies, the root mean square difference was 5% in HSE06 and DD-PBE0, 10% in r²SCAN and 14% in HISS.", "lab_check": "We found no measured barrier or rate that is known to be this defect's, so these values are unchecked. Models of films' anneals and transistors' drift that were built on like calculations have missed their tests against measurements.", "cell": {"atoms": "In36 Ga24 Zn12 O102", "side_Å": 13.08, "film's_density_g/cm³": 6.15}, "site": "cell 8, site 85 (In4), an O that was chosen at random, apart from its cell's others", "charges": [{"charge": "+1", "start": {"vacant_O_site_in_the_perfect_film": {"its_metals_(and_how_many_O_each_has)": "In at 2.08 Å (5 O), In at 2.12 Å (6 O), In at 2.15 Å (6 O), In at 2.18 Å (6 O)", "Bader_charge_e": -1.29, "electron's_potential_energy_over_the_mean_at_O_eV": -0.03}, "hydrogen_is": "H on metal", "hydrogen": [{"nearest_O_Å": 2.557, "its_metals": "In at 1.89 Å (4 O), In at 2.15 Å (5 O), In at 2.32 Å (5 O), In at 2.44 Å (5 O)", "Bader_charge_e": -0.5}]}, "search": "36 relaxations at neighbouring places, 28 NEBs and 43 saddles", "hops": [{"hop": "from H on metal to a hydroxyl", "saddles_on_the_way": 2, "H_moves_Å": [2.82], "film's_change": {"furthest_move": "In by 0.74 Å", "move_over_0.5_Å": "1 In and 1 O", "bonds_broken": "2 In–O", "bonds_made": "1 In–O"}, "saddle": {"its_unstable_mode_moves_most": "H", "hydrogen": [{"nearest_O_Å": 1.377, "next_O_Å": 2.48, "between_those_O_Å": 2.88, "nearest_O's_metals": "In at 2.17 Å (6 O), In at 2.25 Å (5 O), In at 2.27 Å (5 O)", "its_metals": "In at 1.98 Å (4 O), In at 2.11 Å (5 O), In at 2.35 Å (5 O)", "Bader_charge_e": -0.09}], "atoms_within_3.5_Å_of_the_moving_H_xyz": "H 0.00 0.00 0.00; O 0.68 0.07 -1.19; In -0.50 1.36 1.34; In -1.55 0.44 -1.37; In 0.50 -2.16 0.78; O 2.04 -0.72 1.22; In 2.50 0.86 -0.13; O -1.23 2.43 -0.66; O 1.37 2.27 1.10; O -1.72 -1.48 -2.10; O -1.54 -2.69 0.45; O -3.33 0.34 0.07; O -0.18 0.79 3.34", "imaginary_wavenumber_cm⁻¹": 1332}, "end": {"hydrogen_is": "a hydroxyl", "hydrogen": [{"nearest_O_Å": 0.977, "next_O_Å": 2.16, "between_those_O_Å": 3.13, "nearest_O's_metals": "In at 2.15 Å (6 O), In at 2.33 Å (5 O), In at 2.38 Å (5 O)", "Bader_charge_e": 0.57}], "trapped_electrons": {"of_the_highest_filled_level": "In with 4 O has 24% (and gains 0.74 e), In with 5 O has 6% (and gains 0.20 e)", "closest_of_those_metals": "In–In at 2.87 Å, against 3.12 in the perfect film"}}, "end_over_the_start_eV": {"r²SCAN": -0.21, "HSE06": -0.28, "DD-PBE0": -0.25, "HISS": -0.05, "HSE06, relaxed": -0.31}, "barrier_eV": {"r²SCAN": 1.18, "HSE06": 1.23, "DD-PBE0": 1.27, "HISS": 1.52, "HSE06, relaxed": 1.22}, "barrier's_range_across_methods": {"eV": 0.34, "percent_of_their_mean": 27}, "zero-point_change_eV": -0.07, "rates": {"100 °C": {"prefactor_THz": 280.0, "log10_of_the_rate_per_second": {"r²SCAN": -1.4, "HSE06": -2.2, "DD-PBE0": -2.8, "HISS": -6.1, "HSE06, relaxed": -2.1}, "range_in_decades": 4.6, "H's_rate_over_D's": 4.2}, "250 °C": {"prefactor_THz": 79.0, "log10_of_the_rate_per_second": {"r²SCAN": 2.6, "HSE06": 2.0, "DD-PBE0": 1.6, "HISS": -0.7, "HSE06, relaxed": 2.1}, "range_in_decades": 3.3, "H's_rate_over_D's": 2.2}, "400 °C": {"prefactor_THz": 52.0, "log10_of_the_rate_per_second": {"r²SCAN": 4.9, "HSE06": 4.5, "DD-PBE0": 4.2, "HISS": 2.4, "HSE06, relaxed": 4.6}, "range_in_decades": 2.6, "H's_rate_over_D's": 1.8}}}, {"hop": "from H on metal to a hydroxyl", "saddles_on_the_way": 1, "H_moves_Å": [2.35], "film's_change": {"furthest_move": "O by 0.37 Å"}, "saddle": {"its_unstable_mode_moves_most": "H", "hydrogen": [{"nearest_O_Å": 1.466, "its_metals": "In at 1.96 Å (4 O)", "Bader_charge_e": -0.12}], "atoms_within_3.5_Å_of_the_moving_H_xyz": "H 0.00 0.00 0.00; O 0.50 0.71 1.18; In 0.34 1.76 -0.81; O 1.16 -1.96 0.67; In -2.05 -1.22 -0.67; In 1.23 -1.57 -1.51; O -2.66 0.22 0.83; In 2.25 -0.42 1.73; O -1.37 2.70 0.00; O -0.69 -2.51 -1.61; In -0.86 1.59 2.47; O 2.96 -0.57 -0.76; O -2.48 0.59 -1.96; Ga -2.89 1.65 -0.43; O 1.47 0.15 -3.05; O 2.26 2.45 -0.91", "imaginary_wavenumber_cm⁻¹": 1399}, "end": {"hydrogen_is": "a hydroxyl", "hydrogen": [{"nearest_O_Å": 0.985, "next_O_Å": 1.87, "between_those_O_Å": 2.61, "nearest_O's_metals": "In at 2.11 Å (4 O), In at 2.24 Å (6 O), In at 2.34 Å (4 O)", "Bader_charge_e": 0.6}], "trapped_electrons": {"of_the_highest_filled_level": "In with 4 O has 21% (and gains 0.70 e), In with 5 O has 7% (and gains 0.21 e)", "closest_of_those_metals": "In–In at 3.21 Å, against 3.68 in the perfect film"}}, "end_over_the_start_eV": {"r²SCAN": -0.22, "HSE06": -0.34, "DD-PBE0": -0.31, "HISS": -0.11, "HSE06, relaxed": -0.35}, "barrier_eV": {"r²SCAN": 1.26, "HSE06": 1.31, "DD-PBE0": 1.36, "HISS": 1.62, "HSE06, relaxed": 1.3}, "barrier's_range_across_methods": {"eV": 0.37, "percent_of_their_mean": 27}, "zero-point_change_eV": -0.09, "rates": {"100 °C": {"prefactor_THz": 950.0, "log10_of_the_rate_per_second": {"r²SCAN": -2.0, "HSE06": -2.8, "DD-PBE0": -3.3, "HISS": -6.9, "HSE06, relaxed": -2.6}, "range_in_decades": 5.0, "H's_rate_over_D's": 5.4}, "250 °C": {"prefactor_THz": 210.0, "log10_of_the_rate_per_second": {"r²SCAN": 2.2, "HSE06": 1.7, "DD-PBE0": 1.3, "HISS": -1.3, "HSE06, relaxed": 1.8}, "range_in_decades": 3.5, "H's_rate_over_D's": 2.3}, "400 °C": {"prefactor_THz": 130.0, "log10_of_the_rate_per_second": {"r²SCAN": 4.7, "HSE06": 4.3, "DD-PBE0": 4.0, "HISS": 2.0, "HSE06, relaxed": 4.3}, "range_in_decades": 2.7, "H's_rate_over_D's": 1.8}}}, {"hop": "H moves among the metals", "saddles_on_the_way": 1, "H_moves_Å": [3.06], "film's_change": {"furthest_move": "O by 1.05 Å", "move_over_0.5_Å": "4 O", "bonds_broken": "2 In–O and 1 Zn–O", "bonds_made": "4 In–O"}, "saddle": {"its_unstable_mode_moves_most": "H", "hydrogen": [{"nearest_O_Å": 2.335, "its_metals": "In at 1.71 Å (4 O)", "Bader_charge_e": -0.29}], "atoms_within_3.5_Å_of_the_moving_H_xyz": "H 0.00 0.00 0.00; In -1.29 -0.76 -0.83; O 1.47 1.57 0.90; O 2.04 -1.32 0.45; O -1.93 1.40 0.99; O 0.23 -1.95 -1.88; O -1.65 1.20 -2.09; In 2.16 -1.10 -1.71; In 1.24 2.62 -0.87; In -0.13 2.20 2.12; Ga -2.06 2.32 -0.62; O -1.63 -2.82 0.20; In 3.09 0.26 1.46; O -0.56 3.44 -0.20; Zn -2.92 0.03 1.92", "imaginary_wavenumber_cm⁻¹": 176}, "end": {"hydrogen_is": "H on metal", "hydrogen": [{"nearest_O_Å": 2.503, "its_metals": "In at 1.75 Å (4 O), Zn at 2.11 Å (4 O)", "Bader_charge_e": -0.37}]}, "end_over_the_start_eV": {"r²SCAN": 0.95, "HSE06": 0.98, "DD-PBE0": 0.98, "HISS": 1.0, "HSE06, relaxed": 0.97}, "barrier_eV": {"r²SCAN": 1.28, "HSE06": 1.36, "DD-PBE0": 1.37, "HISS": 1.43, "HSE06, relaxed": 1.36}, "barrier's_range_across_methods": {"eV": 0.15, "percent_of_their_mean": 11}, "zero-point_change_eV": -0.04, "rates": {"100 °C": {"prefactor_THz": 320.0, "log10_of_the_rate_per_second": {"r²SCAN": -2.8, "HSE06": -3.9, "DD-PBE0": -4.0, "HISS": -4.8, "HSE06, relaxed": -3.9}, "range_in_decades": 2.0, "H's_rate_over_D's": 1.1}, "250 °C": {"prefactor_THz": 330.0, "log10_of_the_rate_per_second": {"r²SCAN": 2.2, "HSE06": 1.4, "DD-PBE0": 1.3, "HISS": 0.7, "HSE06, relaxed": 1.4}, "range_in_decades": 1.4, "H's_rate_over_D's": 1.1}, "400 °C": {"prefactor_THz": 350.0, "log10_of_the_rate_per_second": {"r²SCAN": 4.9, "HSE06": 4.3, "DD-PBE0": 4.3, "HISS": 3.8, "HSE06, relaxed": 4.4}, "range_in_decades": 1.1, "H's_rate_over_D's": 1.1}}}]}], "note_on_the_runs": "A run of rough relaxations has up to four, with the time of all and the steps of the longest.", "run_times": ["rough r²SCAN relaxations of a search, in our DFT code, 9 runs (174 atoms): 497 to 1,362 s each on 4 vCPUs (AMD EPYC, Intel Xeon).", "rough r²SCAN bands, with their saddles and descents, in our DFT code, 17 runs (174 atoms): 456 to 4,598 s each on 8 vCPUs (AMD EPYC, Intel Xeon).", "rough r²SCAN bands, with their saddles and descents, in our DFT code, 11 runs (174 atoms): 394 to 5,672 s each on 4 vCPUs (AMD EPYC, Intel Xeon).", "r²SCAN saddle search and single point, in our DFT code, 3 runs (174 atoms): 270 to 690 s each on 8 vCPUs (AMD EPYC, Intel Xeon).", "single points in HSE06, DD-PBE0, HISS, with the search for lower states, in our DFT code, 6 runs (174 atoms): 50 to 58 s each on one H100.", "HSE06 saddle search and single point, in our DFT code, 3 runs (174 atoms): 30 to 50 s each on one H100.", "r²SCAN relaxation and single point, in our DFT code, 3 runs (174 atoms): 166 to 221 s each on 8 vCPUs (AMD EPYC).", "HSE06 relaxation and single point, in our DFT code, 3 runs (174 atoms): 28 to 40 s each on one H100.", "the whole cell's rough r²SCAN force constants, by finite differences, in our DFT code, 4 runs (174 atoms): 206 to 304 s each on one H100."]}